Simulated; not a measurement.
{"series": "Cu clusters on Co(0001)", "what_changes": "the number of atoms", "about": "These values are gathered from the members' own records, and the series may have further members that aren't given here. A pair of members is compared in the methods that have both. The methods disagree on it if two put it in opposite orders, each by more than any stated margin, and it's otherwise too close to tell if one is within that margin. Signs are counted likewise. A percentage is null where the mean size is within the margin. Agreement between methods doesn't show that they're right.", "quantities": [{"quantity": "binding of the last atom, against a lone adatom, in eV", "methods_and_checks": ["Slab DFT in our DFT code, on the lowest flat and heaped clusters that a search with learned potentials and DFT found. Each semilocal method relaxed those, and any hybrid's or VASP's values are single points. A positive binding is a gain. One that breaks or much stretches a bond of the slab counts as reacted, and is used only where no other was found, or where most clusters react. A cluster is heaped if an atom sits on top of others, or stands over 1.2 Å above one and clearly further from the slab, so an upright one counts. Any other is called flat, and can be tilted, puckered or even three-dimensional. Either may be a saddle. This method missed our own marks against measurements. In r²SCAN+rVV10, dimers' binding on metals had a median error of 47% (0.09 eV; always guessing the measured median gives 34%), too strong in 6 of 14, with the right sign in 10 of 11 changes over 0.1 eV. Lone atoms' binding, nearly all on metals, had a median error of 26% (0.53 eV; always guessing the measured median gives 15%), too strong in 21 of 26, with the right sign in 48 of 62 changes over 0.1 eV. Whether the flat cluster of six is the lower gave the observed wetting in 50 of 59 pairs, and wrongly said 'wets' in 9 and 'does not wet' in 0, while guessing that metals alone are wetted gets 50. No nitride, silica or passivated face was among these. The search can miss a form's lowest cluster, and the slab, its mesh or a sheet's cell can be too small. A search of twice the effort from another seed, on 25 random pairs whose surface mostly stays intact, ended over 0.1 eV lower for 8 of 129 structures and as much higher for 1 (by at most 1.2 eV, or 11% of that one's binding against free atoms). It found 6 forms that the first hadn't, and missed 3. With a denser mesh (and a metal one layer thicker) or a wider sheet, the binding per atom of 12 clusters of four against free atoms moved by at most 0.09 eV (2%). Heaped less flat moved by at most 0.11 eV (10% of its mean size), but for one case whose new search missed the lowest heap, by 2.0 eV."], "members": [{"member": "2 atoms", "RPBE": 0.16, "r²SCAN+rVV10": 0.22}, {"member": "3 atoms", "RPBE": 0.35, "r²SCAN+rVV10": 0.49}, {"member": "4 atoms", "RPBE": 0.36, "r²SCAN+rVV10": 0.43}, {"member": "5 atoms", "RPBE": 0.45, "r²SCAN+rVV10": 0.53}, {"member": "6 atoms", "RPBE": 0.48, "r²SCAN+rVV10": 0.56}], "agreement": {"margin": 0.05, "r²SCAN+rVV10 against RPBE": {"on_each_member's_sign": {"agree": 5, "disagree": 0}, "on_each_pair's_order": {"agree": 7, "disagree": 0, "too_close_to_tell": 3}, "mean_difference": 0.086, "mean_absolute_difference_as_percent_of_the_mean_size": 23.9, "mean_absolute_difference_in_changes_between_members_as_percent_of_their_mean_size": 23.0}}}, {"quantity": "energy per atom over the bulk metal, in eV", "methods_and_checks": ["Slab DFT in our DFT code, on the lowest flat and heaped clusters that a search with learned potentials and DFT found. Each semilocal method relaxed those, and any hybrid's or VASP's values are single points. A positive binding is a gain. One that breaks or much stretches a bond of the slab counts as reacted, and is used only where no other was found, or where most clusters react. A cluster is heaped if an atom sits on top of others, or stands over 1.2 Å above one and clearly further from the slab, so an upright one counts. Any other is called flat, and can be tilted, puckered or even three-dimensional. Either may be a saddle. This method missed our own marks against measurements. In r²SCAN+rVV10, dimers' binding on metals had a median error of 47% (0.09 eV; always guessing the measured median gives 34%), too strong in 6 of 14, with the right sign in 10 of 11 changes over 0.1 eV. Lone atoms' binding, nearly all on metals, had a median error of 26% (0.53 eV; always guessing the measured median gives 15%), too strong in 21 of 26, with the right sign in 48 of 62 changes over 0.1 eV. Whether the flat cluster of six is the lower gave the observed wetting in 50 of 59 pairs, and wrongly said 'wets' in 9 and 'does not wet' in 0, while guessing that metals alone are wetted gets 50. No nitride, silica or passivated face was among these. The search can miss a form's lowest cluster, and the slab, its mesh or a sheet's cell can be too small. A search of twice the effort from another seed, on 25 random pairs whose surface mostly stays intact, ended over 0.1 eV lower for 8 of 129 structures and as much higher for 1 (by at most 1.2 eV, or 11% of that one's binding against free atoms). It found 6 forms that the first hadn't, and missed 3. With a denser mesh (and a metal one layer thicker) or a wider sheet, the binding per atom of 12 clusters of four against free atoms moved by at most 0.09 eV (2%). Heaped less flat moved by at most 0.11 eV (10% of its mean size), but for one case whose new search missed the lowest heap, by 2.0 eV."], "members": [{"member": "2 atoms", "RPBE": 0.44, "r²SCAN+rVV10": 0.65}, {"member": "3 atoms", "RPBE": 0.35, "r²SCAN+rVV10": 0.52}, {"member": "4 atoms", "RPBE": 0.3, "r²SCAN+rVV10": 0.47}, {"member": "5 atoms", "RPBE": 0.26, "r²SCAN+rVV10": 0.43}, {"member": "6 atoms", "RPBE": 0.22, "r²SCAN+rVV10": 0.39}], "agreement": {"margin": 0.04, "r²SCAN+rVV10 against RPBE": {"on_each_member's_sign": {"agree": 5, "disagree": 0}, "on_each_pair's_order": {"agree": 8, "disagree": 0, "too_close_to_tell": 2}, "mean_difference": 0.178, "mean_absolute_difference_as_percent_of_the_mean_size": 56.7, "mean_absolute_difference_in_changes_between_members_as_percent_of_their_mean_size": 15.1}}}, {"quantity": "heaped less flat, for the whole cluster (positive if flat is lower), in eV", "methods_and_checks": ["Slab DFT in our DFT code, on the lowest flat and heaped clusters that a search with learned potentials and DFT found. Each semilocal method relaxed those, and any hybrid's or VASP's values are single points. A positive binding is a gain. One that breaks or much stretches a bond of the slab counts as reacted, and is used only where no other was found, or where most clusters react. A cluster is heaped if an atom sits on top of others, or stands over 1.2 Å above one and clearly further from the slab, so an upright one counts. Any other is called flat, and can be tilted, puckered or even three-dimensional. Either may be a saddle. This method missed our own marks against measurements. In r²SCAN+rVV10, dimers' binding on metals had a median error of 47% (0.09 eV; always guessing the measured median gives 34%), too strong in 6 of 14, with the right sign in 10 of 11 changes over 0.1 eV. Lone atoms' binding, nearly all on metals, had a median error of 26% (0.53 eV; always guessing the measured median gives 15%), too strong in 21 of 26, with the right sign in 48 of 62 changes over 0.1 eV. Whether the flat cluster of six is the lower gave the observed wetting in 50 of 59 pairs, and wrongly said 'wets' in 9 and 'does not wet' in 0, while guessing that metals alone are wetted gets 50. No nitride, silica or passivated face was among these. The search can miss a form's lowest cluster, and the slab, its mesh or a sheet's cell can be too small. A search of twice the effort from another seed, on 25 random pairs whose surface mostly stays intact, ended over 0.1 eV lower for 8 of 129 structures and as much higher for 1 (by at most 1.2 eV, or 11% of that one's binding against free atoms). It found 6 forms that the first hadn't, and missed 3. With a denser mesh (and a metal one layer thicker) or a wider sheet, the binding per atom of 12 clusters of four against free atoms moved by at most 0.09 eV (2%). Heaped less flat moved by at most 0.11 eV (10% of its mean size), but for one case whose new search missed the lowest heap, by 2.0 eV."], "members": [{"member": "4 atoms", "RPBE": 0.56, "r²SCAN+rVV10": 0.8}, {"member": "5 atoms", "RPBE": 0.49, "r²SCAN+rVV10": 0.65}, {"member": "6 atoms", "RPBE": 0.46, "r²SCAN+rVV10": 0.44}], "agreement": {"margin": 0.05, "r²SCAN+rVV10 against RPBE": {"on_each_member's_sign": {"agree": 3, "disagree": 0}, "on_each_pair's_order": {"agree": 2, "disagree": 0, "too_close_to_tell": 1}, "mean_difference": 0.127, "mean_absolute_difference_as_percent_of_the_mean_size": 27.8, "mean_absolute_difference_in_changes_between_members_as_percent_of_their_mean_size": 260.0}}}]}